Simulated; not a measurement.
{"formula": "Sr2CaPt7Al2", "space_group": "R-3m", "property": "Bader charges", "method": {"name": "r²SCAN, with Bader's analysis of the density", "program": "our DFT code", "known_error": "In our tests on over 100 crystals, our DFT code's and VASP's mean charges of an element differed by 0.01 e in the median, and by about 0.3 e at most, in perchlorates, where our DFT code's match a calculation with all the electrons."}, "notes": ["Sites are numbered by element in the order of the structure's list, and are given only where an element's atoms differ by 0.05 e or more.", "A Bader charge is not an oxidation state: in a salt it's usually smaller, and in an alloy it also counts how the atoms share the space.", "Our own script averages the atoms' charges, and gives any maximum of the density on a bond between two like atoms of a non-metal or metalloid to those atoms.", "Electrons between the atoms, as in an electride, count as an atom's unless the density has a maximum there.", "The values leave out spin–orbit coupling."], "structure": {"cell": {"a": 5.592, "c": 25.15}, "sites": [["Sr", "6c", 0, 0, 0.1401], ["Ca", "3a", 0, 0, 0], ["Pt", "3b", 0, 0, 0.5], ["Pt", "18h", 0.1659, 0.8341, 0.4089], ["Al", "6c", 0, 0, 0.3329]], "relaxed_in": "r²SCAN", "starting_structure": "a guess, made by putting other elements into another crystal's structure, and relaxing or resizing it with learned potentials"}, "values": {"mean_charges_e": {"Sr": 1.38, "Ca": 1.45, "Pt": -1.2, "Al": 2.1}, "charges_of_unlike_sites_e": {"Pt1": -0.73, "Pt2": -1.28}, "mean_basin_volumes_Å3": {"Sr": 17.3, "Ca": 13.5, "Pt": 24.0, "Al": 5.5}}, "ground_state": {"method": "r²SCAN", "program": "our DFT code", "energy_above_hull_meV_per_atom": 8, "magnetic_order": "none"}, "run_times": {"this_property": ["Our DFT code, r²SCAN single point with Bader charges (12 atoms, 392 k-points): 33 s on 4 vCPUs (AMD EPYC)."]}}